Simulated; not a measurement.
{"formula": "Hf4RhZn", "space_group": "P4/mmm", "property": "plasma frequency and Fermi velocity", "method": {"name": "r²SCAN", "program": "The DFT code and BoltzTraP2 26.3.1", "known_error": "In our tests on 28 metals, its plasma frequencies missed the measured ones by 13% in the median and were mostly too high, most of all in the magnets Fe and FeSn, at 1.7 and 2.6 times the measured."}, "notes": ["BoltzTraP2 interpolated the bands from 180 irreducible k-points. The sums over the Fermi surface are at 300 K, without spin–orbit coupling. The plasma frequency is Drude's, unscreened. All electrons are taken to have one mean free path λ, which isn't calculated. Correlations that make electrons heavier are left out."], "structure": {"cell": {"a": 3.247, "c": 10.847}, "sites": [["Hf", "2g", 0, 0, 0.3379], ["Hf", "2h", 0.5, 0.5, 0.1516], ["Rh", "1a", 0, 0, 0], ["Zn", "1d", 0.5, 0.5, 0.5]], "relaxed_in": "r²SCAN", "starting_structure": "a guess, made by putting other elements into another crystal's structure, and relaxing or resizing it with learned potentials"}, "values": {"plasma_frequency_eV": 4.03, "rms_fermi_velocity_1e5_m_per_s": 4.63, "resistivity_times_mean_free_path_1e-16_ohm_m2": 14.5, "lowest_plasma_frequency_eV": 2.99, "highest_plasma_frequency_eV": 4.46, "resistivity_times_mean_free_path_along_best_axis_1e-16_ohm_m2": 12.1, "resistivity_times_mean_free_path_along_worst_axis_1e-16_ohm_m2": 24.4}, "ground_state": {"method": "r²SCAN", "program": "dft", "energy_above_hull_meV_per_atom": 0, "magnetic_order": "none"}, "notes_on_the_results": {"notes": ["The plasma frequency is 4.46 eV in the ab plane and 2.99 along c, with a root mean square of 4.03. On their own k-mesh, these sums have 0.55 states per eV and atom at the Fermi level.", "The resistivity times λ is 12.1 × 10⁻¹⁶ Ω m² in the ab plane and 24.4 along c, with a harmonic mean of 14.5."]}, "run_times": {"this_property": ["r²SCAN single point with band energies, 2 runs (6 atoms, 392 k-points): 12 s (bands at 72 k-points) and 22 s (bands at 180 k-points) on 4 vCPUs (AMD EPYC).", "r²SCAN single point with band energies (6 atoms, 392 k-points, bands at 320 k-points): 14 s on 16 vCPUs (AMD EPYC).", "BoltzTraP2, band interpolation and Boltzmann transport, 2 runs (6 atoms, 5 bands): 3 s (72 irreducible k-points) and 4 s (180 irreducible k-points) on 4 vCPUs (AMD EPYC).", "Together these used 6.5 vCPU-minutes."]}}